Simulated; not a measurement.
{"material": "P6₃/m Ti₃Se₄(10-10) on Fm-3m PbSe(110)", "family": "metals on semiconductors and insulators", "design": {"substrate": "PbSe", "film": "Ti3Se4", "fit": 1}, "method": "One abrupt interface between two stoichiometric slabs in vacuum, at 0 K, with the film strained to the substrate. Indices are on the axes of each space group's standard setting. Each crystal was relaxed beforehand in r²SCAN+rVV10 in VASP. The learned potential PET-MAD ranked its faces and endings, and with D3 chose the arrangement, and but for magnetic metals and some other magnets set the film's thinning and inner displacements and each slab's far face, which DFT holds as they are. r²SCAN+rVV10 in our DFT code (PAW, 480 eV, dipole correction) relaxed up to 6 Å on each side of the interface, and the same atoms of each slab alone, for up to three pairs of endings. The values are those of the pair with the highest work of separation less the cost of its two cuts, which is the potential's less what the bare slabs gain in DFT. Band edges are those of the unstrained bulk crystals in HSE06, plus any spin–orbit shift, lined up by the atoms' potentials in each slab's middle, and followed to the interface along any field there. The spin–orbit shifts of PbSe are HSE06's own, on that build. They're how far the whole zone's edges move, against the mean potential, when the coupling is turned on.", "check_against_measurements": {"summary": "The barriers were compared with published measurements on 249 pairs, whatever face was measured and with a pair's two barriers related by its measured gap, and were 0.45 eV off for electrons and 0.53 for holes (root mean square), with the largest misses on wide gaps. Their differences between two substrates under one metal beat predicting none, though for electrons only narrowly without the gaps of over 5 eV, but those between two metals on one substrate didn't: they were 0.44 eV off against 0.38, though 70% of those measured at 0.2 eV or more had the right sign. The works were compared with those of 62 pairs, mostly from liquid drops on ceramics or glass and then raised by 28% (the median by which the solid metals' calculated surface energies exceed their liquids' measured surface tensions), and were 0.76 J/m² too high on average, most of all on nitrides, SiC and diamond, and their differences were worse than predicting none (1.04 against 0.54 J/m²). The dipole is unchecked. Where two metals' barriers were calculated to differ by 0.65 eV or more, the measured difference was typically a third of that, so a ranking of metals is the calculation's, and may not hold in real contacts. The 25 electron barriers that were calculated at 0.6 eV or less, with 1.5 eV or more for holes, were 0.5 eV too low on average. About a fifth of the library was added after this comparison: most of its magnets, ordered alloys and semimetals, every crystal of over 24 atoms, and those with Pr, Nd or a noble gas. Eleven electron barriers with those metals, seven of them Cr's, were then 0.77 eV off, or 0.43 without Cr on BN, which was 2.2 eV too low. Three more were stopped unfinished.", "properties": {"electron barrier": {"bar": "missed, with an error in a change of substrate of 0.63 eV, against a bar of 0.40 and 1.31 for predicting no change", "least_change_taken_as_resolved": "0.65 eV"}, "hole barrier": {"bar": "missed, with an error in a change of substrate of 0.80 eV, against a bar of 0.40 and 1.71 for predicting no change", "least_change_taken_as_resolved": "0.8 eV"}}, "failed": {"a barrier's change between two metals on one substrate": "an error of 0.44 eV, against a bar of 0.40 and 0.38 for predicting no change", "work of separation": "an error in a change of 1.04 J/m², against a bar of 0.45 and 0.54 for predicting no change"}}, "known_limit": "Against measurements of liquid metals on crystals with a gap, this method's works of separation did worse than predicting no change. They are those of ideal, clean faces, and can be many times the measured ones, above all on diamond, SiC and nitrides. Our DFT code often warns that a k-mesh, which is shifted off Γ, lacks the crystal's symmetry. For 107 bulk crystals with that warning, the HSE06 gaps were within 0.1 eV of VASP's. Its effect on the slabs is untested.", "warnings": ["Nothing tests how far the two crystals would react in time, or whether this interface could be grown. Other faces, endings or oxygen contents can give very different values."], "caution": "Some of these results are doubtful; see the notes after them.", "substrate": {"formula": "PbSe", "space_group": "Fm-3m", "lattice_lengths_A": [6.145, 6.145, 6.145], "face": "(110)", "cells_in_the_ending": 1, "outer_planes_before_relaxing": "PbSe, PbSe at 2.2 Å", "on_the_relaxed_bare_face": "each element's outermost atom lies at a depth of 0.0 Å for Se and 0.0 Å for Pb", "hse06_gap_eV": 0.15, "r2scan_rvv10_gap_without_spin_orbit_coupling_eV": 0.57, "spin_orbit_coupling_included": true, "bare_ionisation_energy_eV": 4.64, "bare_electron_affinity_eV": 4.49}, "film": {"formula": "Ti3Se4", "space_group": "P6_3/m", "lattice_lengths_A": [9.857, 9.857, 3.568], "face": "(10-10)", "cells_in_the_ending": 1, "outer_planes_before_relaxing": "Ti, Se at 0.7 Å, Se at 1.5 Å, Ti at 2.2 Å", "on_the_relaxed_bare_face": "each element's outermost atom lies at a depth of 0.0 Å for Ti and 0.3 Å for Se", "note": "The lattice lengths are the unstrained crystal's, and the bare levels the strained film's.", "bare_work_function_eV": 3.65}, "fit": "3 cells of Ti₃Se₄(10-10) on 4 of PbSe(110), with [0001] along [1-1-1], in 106.8 Å² and 172 atoms; the film is strained by +1.8% and −0.6% in the plane and −0.5% along its normal", "values": {"electron_barrier_eV": null, "hole_barrier_eV": null, "work_of_separation_J_per_m2": 0.95, "shortest_distance_across_A": 2.49, "interface_dipole_eV": null}, "standard_errors": {"electron_barrier_eV": null, "hole_barrier_eV": null, "interface_dipole_eV": null}, "definitions": {"electron_barrier_eV": "The substrate's conduction edge less the Fermi level.", "hole_barrier_eV": "The Fermi level less the substrate's valence edge.", "work_of_separation_J_per_m2": "The energy to part the interface into two relaxed slabs, with the film still strained.", "shortest_distance_across_A": "The shortest distance between an atom of the substrate and one of the film.", "interface_dipole_eV": "How far joining raises the film's levels against the substrate's, from where a common vacuum level puts them.", "standard_errors": "Rough allowances for tied endings, a field in a slab, charge in r²SCAN's bands or a semimetal's gap on the k-mesh. They aren't statistical, and leave out the method's own error."}, "search": ["the learned potential PET-MAD, with D3's dispersion, relaxed 30 placings of 3 pairs of endings, and has a work of separation of 1.02 J/m² for this one", "PbSe ends, before relaxing and in one cell of its face, in PbSe, PbSe at 2.2 Å", "Ti₃Se₄ ends, before relaxing and in one cell of its face, in Ti, Se at 0.7 Å, Se at 1.5 Å, Ti at 2.2 Å"], "other_endings": null, "bonding": "shortest distance across 2.49 Å (Ti–Se, the film's atom first); contacts within 1.17 times their covalent radii and 0.7 Å of both atoms' shortest: Ti–Se 3.7 per nm² at 2.49–2.63 Å, Ti–Pb 2.8 per nm² at 2.86–3.13 Å, Se–Pb 1.9 per nm² at 3.06 Å", "structure": {"cell_A": [[8.69, 6.145, 0.0], [-8.69, 6.145, 0.0], [0.0, 0.0, 53.76]], "symbols": "Pb Se Pb Se Pb Se Pb Se Pb Se Pb Se Pb Se Pb Se Pb Se Pb Se Pb Se Pb Se Pb Se Pb Se Pb Se Pb Se Pb Se Pb Se Pb Se Pb Se Pb Se Pb Se Pb Se Pb Se Pb Se Pb Se Pb Se Pb Se Pb Se Pb Se Pb Se Pb Se Pb Se Pb Se Pb Se Pb Se Pb Se Pb Se Pb Se Pb Se Pb Se Pb Se Pb Se Pb Se Se Se Se Ti Ti Ti Ti Se Se Se Ti Se Se Ti Se Se Se Ti Ti Ti Ti Se Se Se Ti Se Se Ti Se Se Se Ti Ti Ti Ti Se Se Se Ti Se Se Ti Se Se Se Ti Ti Ti Ti Se Se Se Ti Se Se Ti Se Se Se Ti Ti Ti Ti Se Se Se Ti Se Se Ti Se Se Se Ti Ti Ti Ti Se Se Se Ti Se Se Ti", "substrate_atoms": 88, "positions_from_the_learned_potential_A": [[-4.34, 6.34, 7.33], [-4.35, 9.13, 7.3], [-2.18, 9.23, 9.24], [-2.17, 6.14, 9.26], [-4.34, 6.17, 11.65], [-4.34, 9.18, 11.65], [-2.17, 9.22, 13.73], [-2.17, 6.14, 13.73], [-4.35, 6.14, 15.9], [4.35, 3.07, 15.9], [-2.17, 9.22, 18.07], [-2.17, 6.14, 18.07], [-4.35, 6.14, 20.25], [4.35, 3.07, 20.25], [-2.17, 9.22, 22.42], [-2.17, 6.14, 22.42], [-4.37, 6.11, 24.56], [-4.25, 9.2, 24.64], [-2.28, 9.23, 26.85], [-2.21, 6.06, 26.65], [-3.38, 6.77, 29.3], [4.38, 3.33, 28.99], [0.0, 0.2, 7.33], [-0.0, 2.99, 7.3], [2.17, 3.08, 9.24], [-6.52, 6.14, 9.26], [0.0, 0.03, 11.65], [0.0, 3.04, 11.65], [2.17, 3.07, 13.73], [-6.52, 6.14, 13.73], [0.0, 0.0, 15.9], [-0.0, 3.07, 15.9], [2.17, 3.07, 18.07], [-6.52, 6.14, 18.07], [-0.0, 0.0, 20.25], [-0.0, 3.07, 20.25], [2.17, 3.07, 22.42], [-6.52, 6.14, 22.42], [-8.64, 6.14, 24.6], [-0.08, 3.05, 24.65], [2.25, 2.99, 26.96], [-6.6, 6.09, 26.79], [-8.55, 6.11, 28.83], [-0.01, 2.79, 28.81], [0.0, 6.34, 7.33], [-0.0, 9.13, 7.3], [2.17, 9.23, 9.24], [2.17, 6.14, 9.26], [0.0, 6.17, 11.65], [0.0, 9.18, 11.65], [2.17, 9.22, 13.73], [2.17, 6.14, 13.73], [0.0, 6.14, 15.9], [0.0, 9.22, 15.9], [2.17, 9.22, 18.07], [2.17, 6.14, 18.07], [-0.0, 6.14, 20.25], [0.0, 9.22, 20.25], [2.17, 9.22, 22.42], [2.17, 6.14, 22.42], [-0.02, 6.15, 24.55], [0.0, 9.18, 24.58], [2.12, 9.19, 26.73], [2.31, 6.13, 26.82], [-0.1, 5.7, 28.64], [0.19, 8.75, 29.25], [4.35, 6.34, 7.33], [4.34, 9.13, 7.3], [-2.18, 3.08, 9.24], [6.52, 6.14, 9.26], [4.35, 6.17, 11.65], [4.35, 9.18, 11.65], [-2.17, 3.07, 13.73], [6.52, 6.14, 13.73], [4.35, 6.14, 15.9], [4.35, 9.22, 15.9], [-2.17, 3.07, 18.07], [6.52, 6.14, 18.07], [4.35, 6.14, 20.25], [4.35, 9.22, 20.25], [-2.17, 3.07, 22.42], [6.52, 6.14, 22.42], [4.33, 6.13, 24.53], [4.27, 9.2, 24.6], [-2.1, 3.0, 26.77], [6.64, 6.06, 26.89], [4.35, 6.25, 28.91], [3.86, 9.54, 29.17], [-2.29, 9.01, 46.46], [-1.93, 5.44, 46.4], [0.12, 2.53, 46.07], [0.53, 5.03, 45.7], [-4.26, 8.72, 44.93], [-1.16, 7.42, 44.83], [-0.22, 3.01, 43.55], [0.15, 5.55, 43.34], [2.34, 2.46, 43.4], [-3.14, 7.15, 43.24], [-4.41, 8.94, 41.7], [-0.04, 2.76, 40.99], [-2.4, 9.16, 40.16], [1.97, 2.98, 39.45], [0.67, 4.81, 38.03], [3.87, 3.38, 37.72], [-2.67, 6.46, 37.6], [-2.27, 8.97, 37.53], [-1.27, 4.49, 36.44], [1.74, 3.32, 36.23], [-3.08, 7.02, 35.15], [-2.67, 9.53, 35.06], [-0.52, 6.49, 34.96], [-0.21, 3.01, 34.65], [-1.49, 4.79, 33.24], [-2.94, 6.75, 32.39], [0.47, 5.13, 31.67], [-0.8, 7.21, 31.13], [-5.19, 6.96, 46.46], [3.86, 9.54, 46.4], [5.91, 6.63, 46.07], [-2.37, 2.98, 45.7], [-7.16, 6.67, 44.93], [-4.06, 5.37, 44.83], [5.58, 7.11, 43.55], [-2.74, 3.5, 43.34], [-0.56, 0.42, 43.4], [-6.04, 5.1, 43.24], [-7.3, 6.89, 41.7], [5.75, 6.85, 40.99], [-5.29, 7.11, 40.16], [-0.93, 0.94, 39.45], [-2.22, 2.76, 38.03], [0.97, 1.33, 37.72], [-5.56, 4.41, 37.6], [-5.17, 6.92, 37.53], [4.53, 8.59, 36.45], [-1.16, 1.27, 36.23], [-5.97, 4.98, 35.14], [-5.57, 7.49, 35.06], [-3.41, 4.44, 34.95], [5.57, 7.1, 34.65], [4.3, 8.92, 33.21], [-5.9, 4.77, 32.48], [-2.26, 2.87, 31.79], [-3.85, 4.59, 31.13], [0.61, 11.06, 46.46], [0.96, 7.49, 46.4], [3.02, 4.58, 46.07], [3.43, 7.08, 45.7], [-1.36, 10.77, 44.93], [1.74, 9.47, 44.83], [2.68, 5.06, 43.55], [3.05, 7.6, 43.34], [5.24, 4.51, 43.4], [-0.25, 9.2, 43.24], [-1.51, 10.98, 41.7], [2.86, 4.81, 40.99], [0.5, 11.21, 40.16], [4.87, 5.03, 39.45], [3.57, 6.86, 38.03], [6.76, 5.43, 37.72], [0.23, 8.51, 37.6], [0.63, 11.01, 37.53], [1.62, 6.55, 36.45], [4.62, 5.37, 36.22], [-0.16, 9.09, 35.16], [0.22, 11.6, 35.07], [2.39, 8.54, 34.96], [2.66, 5.07, 34.64], [1.35, 6.92, 33.21], [-0.01, 9.02, 32.59], [3.37, 7.06, 31.72], [2.05, 9.02, 31.0]], "relaxed_positions_A": [[-4.34, 6.34, 7.33], [-4.35, 9.13, 7.3], [-2.18, 9.23, 9.24], [-2.17, 6.14, 9.26], [-4.34, 6.17, 11.65], [-4.34, 9.18, 11.65], [-2.17, 9.22, 13.73], [-2.17, 6.14, 13.73], [-4.35, 6.14, 15.9], [4.35, 3.07, 15.9], [-2.17, 9.22, 18.07], [-2.17, 6.14, 18.07], [-4.35, 6.14, 20.25], [4.35, 3.07, 20.25], [-2.17, 9.22, 22.42], [-2.17, 6.14, 22.42], [-4.38, 6.12, 24.56], [-4.28, 9.19, 24.62], [-2.26, 9.22, 26.8], [-2.25, 6.05, 26.62], [-3.36, 6.85, 29.34], [4.4, 3.31, 28.93], [0.0, 0.2, 7.33], [-0.0, 2.99, 7.3], [2.17, 3.08, 9.24], [-6.52, 6.14, 9.26], [0.0, 0.03, 11.65], [0.0, 3.04, 11.65], [2.17, 3.07, 13.73], [-6.52, 6.14, 13.73], [0.0, 0.0, 15.9], [0.0, 3.07, 15.9], [2.17, 3.07, 18.07], [-6.52, 6.14, 18.07], [0.0, 0.0, 20.25], [0.0, 3.07, 20.25], [2.17, 3.07, 22.42], [-6.52, 6.14, 22.42], [-8.64, 6.15, 24.6], [-0.06, 3.06, 24.62], [2.24, 2.99, 26.94], [-6.55, 6.11, 26.78], [-8.58, 6.15, 28.76], [-0.02, 2.81, 28.82], [0.0, 6.34, 7.33], [-0.0, 9.13, 7.3], [2.17, 9.23, 9.24], [2.17, 6.14, 9.26], [0.0, 6.17, 11.65], [0.0, 9.18, 11.65], [2.17, 9.22, 13.73], [2.17, 6.14, 13.73], [0.0, 6.14, 15.9], [0.0, 9.22, 15.9], [2.17, 9.22, 18.07], [2.17, 6.14, 18.07], [0.0, 6.14, 20.25], [0.0, 9.22, 20.25], [2.17, 9.22, 22.42], [2.17, 6.14, 22.42], [-0.03, 6.16, 24.55], [-0.0, 9.19, 24.55], [2.14, 9.21, 26.69], [2.37, 6.16, 26.85], [-0.09, 5.74, 28.59], [0.21, 8.77, 29.19], [4.35, 6.34, 7.33], [4.34, 9.13, 7.3], [-2.18, 3.08, 9.24], [6.52, 6.14, 9.26], [4.35, 6.17, 11.65], [4.35, 9.18, 11.65], [-2.17, 3.07, 13.73], [6.52, 6.14, 13.73], [4.35, 6.14, 15.9], [4.35, 9.22, 15.9], [-2.17, 3.07, 18.07], [6.52, 6.14, 18.07], [4.35, 6.14, 20.25], [4.35, 9.22, 20.25], [-2.17, 3.07, 22.42], [6.52, 6.14, 22.42], [4.34, 6.13, 24.53], [4.29, 9.19, 24.59], [-2.11, 3.01, 26.77], [6.63, 6.06, 26.81], [4.4, 6.35, 28.9], [3.9, 9.47, 29.12], [-2.32, 9.03, 46.5], [-1.96, 5.47, 46.44], [0.09, 2.56, 46.11], [0.5, 5.06, 45.74], [-4.29, 8.75, 44.96], [-1.19, 7.44, 44.87], [-0.25, 3.04, 43.59], [0.13, 5.58, 43.37], [2.31, 2.49, 43.43], [-3.17, 7.17, 43.27], [-4.43, 8.96, 41.73], [-0.07, 2.78, 41.02], [-2.43, 9.18, 40.19], [1.94, 3.01, 39.48], [0.65, 4.83, 38.06], [3.84, 3.41, 37.75], [-2.69, 6.48, 37.63], [-2.3, 8.99, 37.57], [-1.31, 4.51, 36.47], [1.72, 3.33, 36.26], [-3.08, 7.01, 35.16], [-2.67, 9.52, 35.08], [-0.54, 6.49, 34.95], [-0.23, 3.03, 34.66], [-1.54, 4.8, 33.18], [-2.95, 6.78, 32.37], [0.45, 5.19, 31.63], [-0.8, 7.3, 31.08], [-5.21, 6.98, 46.5], [3.83, 9.56, 46.44], [5.89, 6.65, 46.11], [-2.4, 3.01, 45.74], [-7.18, 6.7, 44.96], [-4.09, 5.39, 44.87], [5.55, 7.13, 43.59], [-2.77, 3.53, 43.37], [-0.58, 0.44, 43.43], [-6.07, 5.13, 43.27], [-7.33, 6.91, 41.73], [5.73, 6.88, 41.02], [-5.32, 7.14, 40.19], [-0.95, 0.96, 39.48], [-2.25, 2.78, 38.06], [0.94, 1.36, 37.75], [-5.59, 4.43, 37.63], [-5.19, 6.94, 37.57], [4.5, 8.62, 36.48], [-1.17, 1.29, 36.25], [-5.97, 4.97, 35.16], [-5.57, 7.48, 35.08], [-3.42, 4.44, 34.94], [5.55, 7.11, 34.69], [4.25, 8.92, 33.22], [-5.91, 4.78, 32.47], [-2.34, 2.9, 31.73], [-3.92, 4.63, 31.06], [0.58, 11.08, 46.5], [0.93, 7.51, 46.44], [2.99, 4.61, 46.11], [3.4, 7.1, 45.74], [-1.39, 10.8, 44.96], [1.71, 9.49, 44.87], [2.65, 5.08, 43.59], [3.02, 7.63, 43.37], [5.21, 4.54, 43.43], [-0.28, 9.22, 43.27], [-1.54, 11.01, 41.73], [2.83, 4.83, 41.02], [0.47, 11.23, 40.19], [4.84, 5.06, 39.48], [3.54, 6.88, 38.06], [6.74, 5.45, 37.75], [0.2, 8.53, 37.63], [0.6, 11.04, 37.57], [1.6, 6.57, 36.49], [4.61, 5.36, 36.25], [-0.16, 9.08, 35.18], [0.23, 11.6, 35.1], [2.38, 8.54, 34.98], [2.63, 5.09, 34.67], [1.36, 6.95, 33.22], [0.01, 9.03, 32.59], [3.36, 7.04, 31.71], [2.09, 9.03, 30.98]], "largest_force_eV_per_A": 0.077}, "notes_on_the_results": {"warnings": ["Spin–orbit coupling may close or invert PbSe's gap, so its edges may be out by a few tenths of an eV.", "The Fermi level has reached r²SCAN's own conduction band, whose carriers hold it back, so the barriers are less sure. The edges are read just behind the relaxed atoms.", "The joined cell has rearranged, moving an atom of Pb in PbSe by 1.3 Å, and another search could end elsewhere.", "The comparison with measurements had no search of the whole zone, and took every spin–orbit shift from r²SCAN, so it doesn't test how the edges of PbSe are found here."], "why_null": "Values of electron_barrier_eV, hole_barrier_eV, interface_dipole_eV and other_endings that aren't known to be sound are left out."}, "run_times": ["structure search with the learned potential PET-MAD and D3 (172 atoms): 373 s on 16 vCPUs (AMD EPYC).", "r²SCAN+rVV10 potentials and edges of a bulk crystal in our DFT code (2 atoms): 4 s on 16 vCPUs (AMD EPYC).", "HSE06 band edges of a bulk crystal in our DFT code (2 atoms): 6 s on 16 vCPUs (AMD EPYC).", "r²SCAN+rVV10 relaxation of a slab in our DFT code, 7 runs (84 to 172 atoms): 123 to 770 s each on 16 vCPUs (AMD EPYC, Intel Xeon).", "r²SCAN+rVV10 single point of a slab in our DFT code, 3 runs (172 atoms): 381 to 656 s each on 60 vCPUs (AMD EPYC, Intel Xeon).", "r²SCAN+rVV10 single point of a slab in our DFT code, 4 runs (84 to 88 atoms): 99 to 172 s each on 16 vCPUs (AMD EPYC).", "HSE06 band edges of PbSe, at listed points and over the zone, in our DFT code (2 atoms): 9 s on 16 vCPUs (Intel Xeon).", "HSE06 band edges of PbSe over the zone, without and with spin–orbit coupling, each started from r²SCAN, in our DFT code (2 atoms): 41 s on 16 vCPUs (Intel Xeon)."]}